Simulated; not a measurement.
{"formula": "BaCuZn", "space_group": "C2/m", "property": "plasma frequency and Fermi velocity", "method": {"name": "r²SCAN", "program": "The DFT code and BoltzTraP2 26.3.1", "known_error": "In our tests on 28 metals, its plasma frequencies missed the measured ones by 13% in the median and were mostly too high, most of all in the magnets Fe and FeSn, at 1.7 and 2.6 times the measured."}, "notes": ["BoltzTraP2 interpolated the bands from 1024 irreducible k-points. The sums over the Fermi surface are at 300 K, without spin–orbit coupling. The plasma frequency is Drude's, unscreened. All electrons are taken to have one mean free path λ, which isn't calculated. Correlations that make electrons heavier are left out."], "caution": "The crystal's structure or ground state is in some doubt; see the notes after the results.", "values": {"plasma_frequency_eV": 3.25, "rms_fermi_velocity_1e5_m_per_s": 4.1, "resistivity_times_mean_free_path_1e-16_ohm_m2": 21.5, "lowest_plasma_frequency_eV": 2.18, "highest_plasma_frequency_eV": 4.3, "resistivity_times_mean_free_path_along_best_axis_1e-16_ohm_m2": 13.8, "resistivity_times_mean_free_path_along_worst_axis_1e-16_ohm_m2": 37.5}, "structure": {"cell": {"a": 11.727, "b": 4.234, "c": 7.353, "beta": 124.41}, "sites": [["Ba", "4i", 0.0747, 0, 0.2996], ["Cu", "4i", 0.3711, 0, 0.3107], ["Zn", "4i", 0.2636, 0, 0.9014]], "relaxed_in": "r²SCAN", "starting_structure": "a guess, made by putting other elements into a known structure and scaling its cell"}, "ground_state": {"method": "r²SCAN", "program": "dft", "energy_above_hull_meV_per_atom": 48, "magnetic_order": "none"}, "notes_on_the_results": {"notes": ["The plasma frequency is 4.30 eV along b, 2.91 at 5° from the normal to the ab plane and 2.18 at 5° from a, with a root mean square of 3.25. On their own k-mesh, these sums have 0.60 states per eV and atom at the Fermi level.", "The resistivity times λ is 13.8 × 10⁻¹⁶ Ω m² along b, 24.7 at 2° from the normal to the ab plane and 37.5 at 2° from a, with a harmonic mean of 21.5.", "The remaining notes are on the crystal's structure and ground state.", "The crystal's relaxation moved far from the starting structure."]}, "run_times": {"this_property": ["r²SCAN single point with band energies (6 atoms, 288 k-points, bands at 148 k-points): 50 s on 4 vCPUs (Intel Xeon).", "r²SCAN single point with band energies, 4 runs (6 atoms, 288 k-points): from 12 s to 22 s (both of those: bands at 320 k-points) on 16 vCPUs, summing to 63 s.", "BoltzTraP2, band interpolation and Boltzmann transport, 3 runs (6 atoms, 4 bands): from 4 s (148 irreducible k-points) to 7 s (1,024 irreducible k-points) on 4 vCPUs (AMD EPYC), summing to 16 s.", "Together these used 21 vCPU-minutes."]}}